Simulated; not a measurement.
{"formula": "V10Ge6B", "space_group": "P-31m", "property": "magnetic ground state among collinear orders", "method": {"name": "r²SCAN", "program": "dft", "known_error": "On metals of V to Ni other than oxides and halides in our tests, it told rightly whether a magnet has a net moment or is an antiferromagnet in 82 of 96, made strong magnets' net moments 14% too large on average, and gave moments to 13 of 22 that have no magnetic order. Its competing phases and elements may have used any of our builds. Put on one zero, their energies agreed within 0.13 meV per atom in nine of ten, but about one magnetic run in fifty ended in another state."}, "notes": ["The moments are spins alone, and a site's is that within a sphere whose radius is about 0.4 of its atom's shortest bond.", "A label such as V1 counts that element's sites, in the structure's order.", "The polarisation is averaged over about 0.1 eV.", "Moments that are too large can reverse the polarisation's sign, as they do in iron.", "In our tests r²SCAN made most magnetic metals' net moments too large, a few by over half. A weak moment can be several times too large, and even a large one may not be real."], "caution": "Some of these results are doubtful; see the notes after them.", "structure": {"cell": {"a": 7.254, "c": 4.915}, "sites": [["V", "2c", "1/3", "2/3", 0], ["V", "2d", "1/3", "2/3", 0.5], ["V", "6k", 0.2401, 0, 0.2521], ["Ge", "6k", 0.3956, 0, 0.7479], ["B", "1a", 0, 0, 0]], "relaxed_in": "r²SCAN", "starting_structure": "a guess, made by putting other elements into another crystal's structure, and relaxing or resizing it with learned potentials"}, "values": {"magnetic_order": "ferrimagnetic", "kind_of_order_is_decided_in_this_method": false, "net_moment_μB_per_formula_unit": 0.39, "magnetisation_T": 0.02, "site_moments_μB": {"V1": 0.43, "V2": -0.56, "V3": 0.1}, "spin_polarisation_at_fermi_level_percent": 17, "list_of_orders": [{"order": "the ground state's order (spins opposed in all of the V1–V2 pairs at 2.46 Å)", "energy_meV_per_magnetic_atom": 0}, {"order": "no moments", "energy_meV_per_magnetic_atom": 0.8}]}, "ground_state": {"method": "r²SCAN", "program": "dft", "energy_above_hull_meV_per_atom": 0}, "notes_on_the_results": {"notes": ["By their coarse meshes of k-points, the list's energies can be several meV off.", "The magnetic order is undecided, since the lowest states are too close to rank with confidence. One of them has no moments, and the values are for another. Spins are opposed in all of the V1–V2 pairs at 2.46 Å. DFT often gives a metal weak moments that the real one lacks, so this one's may not be real.", "This is the lowest state found from 14 collinear starts. The list's distances and energies, per magnetic atom, are from rougher runs with fewer k-points, on the structure relaxed from parallel spins. Some spins of a parallel start turned over by themselves, so there is no relaxed parallel state to compare with. The atoms that count as magnetic here are 2/5 of the V."]}}